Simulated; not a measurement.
{"formula": "RbSbO(OH)4", "space_group": "P-1", "property": "orbital make-up of the electronic states", "method": {"name": "r²SCAN, with Löwdin's projections of the states", "program": "our DFT code", "known_error": "In our tests on 61 crystals, our DFT code and VASP agreed within 0.05 eV on a centre and 1 point on a share nine times in ten, but another choice of orbitals often changes a share by 10 to 60% of itself, and typically moves a centre by 0.1 eV, or by 0.3 for an early metal's d and 0.7 for a metal's p."}, "notes": ["Our DFT code projects the states on free atoms' orbitals, made orthogonal by Löwdin's method, and our own script averages over energy, so counts and shares are approximate.", "A shell's centre is the mean energy of the middle 80% of its filled states, over all its element's atoms, and its marks are the means around their 10% and 90% points. Its count includes its share of the bonds, so a formally empty shell has one too.", "What a shell has below the lowest energy that is counted, as in the 2s bands of N, O and F, is left out, so its count can be short.", "Energies are from the valence-band top, and states are counted down to −12 eV, or −17 for Rb 4p and Sb 5s. A shell may have gaps between its marks, so its centre is a mean and needn't be a level. Weight in a distant band can pull a mark far out, and the centre too.", "The shares of the highest filled and the lowest empty state are means over any states that are degenerate with them. Those within 0.3 eV can differ, since a flatter band nearby can outweigh that state.", "These states are calculated without spin–orbit coupling, which would split Rb 4p and Sb 5p.", "The remaining notes are on the crystal's structure and ground state.", "The gap in r²SCAN is typically 20 to 30% too narrow, by our tests."], "caution": "Some of these results are doubtful; see the notes after them.", "structure": {"cell": {"a": 6.266, "b": 6.4, "c": 7.376, "alpha": 93.31, "beta": 108.87, "gamma": 112.21}, "sites": [["Rb", "2i", 0.1762, 0.0269, 0.2841], ["Sb", "2i", 0.4651, 0.6447, 0.1489], ["O", "2i", 0.2217, 0.5769, 0.2788], ["O", "2i", 0.2431, 0.7418, 0.9459], ["O", "2i", 0.3053, 0.3227, 0.993], ["O", "2i", 0.3211, 0.4416, 0.6258], ["O", "2i", 0.3498, 0.034, 0.7058], ["H", "2i", 0.0759, 0.6171, 0.8761], ["H", "2i", 0.2425, 0.5178, 0.6812], ["H", "2i", 0.278, 0.5309, 0.4045], ["H", "2i", 0.3252, 0.9295, 0.7978]], "relaxed_in": "r²SCAN", "starting_structure": "a guess, made by putting other elements into another crystal's structure, and relaxing or resizing it with learned potentials"}, "values": {"filled_shells": {"Rb 4p": {"electrons_per_atom": 6.0, "centre_eV": -8.0, "lower_mark_eV": -8.1, "upper_mark_eV": -7.8}, "Sb 5s": {"electrons_per_atom": 0.7, "centre_eV": -7.88, "lower_mark_eV": -8.5, "upper_mark_eV": -5.2}, "Sb 5p": {"electrons_per_atom": 1.1, "centre_eV": -4.28, "lower_mark_eV": -6.1, "upper_mark_eV": -2.1}, "O 2p": {"electrons_per_atom": 5.1, "centre_eV": -2.12, "lower_mark_eV": -5.9, "upper_mark_eV": -0.2}, "H 1s": {"electrons_per_atom": 0.3, "centre_eV": -5.39, "lower_mark_eV": -7.4, "upper_mark_eV": -3.4}}, "shares_within_0.3_eV_of_the_valence_band_top_percent": {"O 2p": 98, "the rest": 2}, "shares_within_0.3_eV_of_the_conduction_band_bottom_percent": {"Sb 5s": 22, "O 2p": 22, "H 1s": 9, "the rest": 47}, "shares_of_the_highest_filled_state_percent": {"O 2p": 98, "the rest": 1}, "shares_of_the_lowest_empty_state_percent": {"Sb 5s": 20, "O 2p": 19, "H 1s": 9, "the rest": 52}}, "ground_state": {"method": "r²SCAN", "program": "our DFT code", "energy_above_hull_meV_per_atom": 0, "magnetic_order": "none"}, "notes_on_the_results": {"notes": ["The highest energy at which Rb 4p holds most of the states is −7.80 eV, with no empty range between that and the next filled states.", "The rest of the states lies in shells that aren't named, such as most elements' outer s, or in no orbital, as between the atoms. At the conduction-band bottom it is so large that the named shells are a poor description. Most metals' empty p shells aren't projected on, so their neighbours' counts and shares take in part of that weight."]}, "run_times": {"this_property": ["Our DFT code, r²SCAN single point with density of states (22 atoms, 100 k-points, 880-point k-mesh for the density of states): 89 s on 16 vCPUs (Intel Xeon)."]}}